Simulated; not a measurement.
{"property": "how strain changes a point defect's energies", "host": "zinc-blende InP", "formula": "InP", "defect": "N on a site of P", "symbol": "N_P", "method": "Plane-wave PAW DFT, in a supercell of 256 sites with one k-point away from Γ, Gaussian smearing of 0.01 eV and no symmetry, at 0 K and without vibrations, dispersion or spin–orbit coupling. Each charge starts from its own lowest site, structure and spin, which a search of many sites, rebonded shapes and random moves had found in r²SCAN and HSE06, without strain and with an older build. HSE06 relaxed the atoms to 0.005 eV/Å without strain, and to 0.01 at each strain of the series. DD-r²SCAN and r²SCAN each moved the atoms again, without strain. Each method has its own lattice and elastic constants, and its cutoff's middle is 510 eV in HSE06, 570 eV in DD-r²SCAN and 570 eV in r²SCAN. DD-r²SCAN is a dielectric-dependent global hybrid on r²SCAN, whose 10.3% of exact exchange is the inverse of r²SCAN's optical permittivity. Each relaxed cell was searched for lower electronic states. A strained one starts from the unstrained structure and magnetic order, so another form may come lower under strain. Dipoles come from the stress less the perfect supercell's, averaged over the defect's own symmetry.", "known_error": "Against measurements, and as a share of their mean size, HSE06 missed the volumes of 12 dopants in Si, Ge, GaAs and diamond by 20% on average, the pressure shifts of 16 levels in Si, Ge, GaAs and InP by 19%, and the traceless dipoles of 6 defects in Si and diamond by 26%, with every clear sign right. Most of those levels' shifts are largely the band's own. No other host was checked, and so no oxide or nitride.", "definitions": "Strain and stress are positive in tension. The conventional cell's a lies along x and its b in the plane of x and y, and tensors are listed as xx, yy, zz, yz, xz and xy. The elastic dipole is minus the formation energy's slope in the strain, with the atoms' chemical potentials fixed. The relaxation volume is that energy's slope in the pressure, where 1 Å³ is 6.24 meV/GPa. It's the crystal's change of volume at a fixed number of sites. An atom's listed neighbours are only its nearest, and may leave out bonds that are over about a tenth longer. Under biaxial strain the crystal is a film on the named plane with a free face, and under uniaxial stress a bar along the named direction with free sides, both by linear elasticity.", "notes": [], "host_crystal": {"space_group": "F-43m", "a_b_c_Å": {"HSE06": [5.902, 5.902, 5.902], "DD-r²SCAN": [5.892, 5.892, 5.892], "r²SCAN": [5.907, 5.907, 5.907]}, "volume_per_atom_Å3": {"HSE06": 25.7, "DD-r²SCAN": 25.57, "r²SCAN": 25.76}, "bulk_modulus_GPa": {"HSE06": 69, "DD-r²SCAN": 71, "r²SCAN": 68}, "elastic_constants_in_HSE06_GPa": {"C11": 100, "C12": 54, "C44": 47}, "band_gap_eV": {"HSE06": 1.36, "DD-r²SCAN": 1.53, "r²SCAN": 1.03}, "gap_under_pressure_meV_per_GPa": {"HSE06": 88.6, "DD-r²SCAN": 87.6, "r²SCAN": 85.4}}, "states": [{"charge": 0, "net_spin_μB": 0, "structure_in_HSE06": {"point_group_within_0.04_Å": "-43m", "in_words": "One N has 4 In at 2.24 Å, and lies on a site of P, which in the perfect crystal has 4 neighbours at a mean 2.56 Å. The host's other largest moves are In by 0.31 Å, In by 0.31 Å, In by 0.31 Å and In by 0.31 Å.", "nearest_atoms_Å": ["N 0.00 0.00 0.00", "In -1.30 1.29 -1.30", "In -1.30 -1.30 1.30", "In 1.30 1.30 1.30", "In 1.30 -1.30 -1.30"]}, "Bader_charges_and_volumes_in_HSE06": "N -1.48 e and 17.9 Å³; the perfect host's In +0.99 e and 21.4 Å³; the perfect host's P -0.99 e and 30.0 Å³", "elastic_dipole_eV": {"HSE06": [-11.1, -11.1, -11.1, 0.0, 0.0, 0.0], "DD-r²SCAN": [-11.2, -11.2, -11.2, 0.0, 0.0, 0.0], "r²SCAN": [-10.7, -10.7, -10.7, 0.0, 0.0, 0.0]}, "relaxation_volume_Å3": {"HSE06": -25.6, "DD-r²SCAN": -25.2, "r²SCAN": -25.2}, "slopes_of_the_formation_energy": {"meV_per_%_of_biaxial_strain": {"(0 0 1)": {"HSE06": 103, "DD-r²SCAN": 102, "r²SCAN": 97}}, "meV_per_%_of_strain_under_uniaxial_stress": {"[1 1 0]": {"HSE06": 51, "DD-r²SCAN": 50, "r²SCAN": 48}}}}], "agreement_of_the_methods": "Each of the defect's volumes and slopes has 3 methods. Of the 3 that aren't close to zero, they agree on every sign, and their range is a median 5% of the largest size.", "series_in_HSE06": {"hydrostatic_pressure": {"volume_change_%": [-1.5, 0.0, 1.5], "pressure_GPa": [1.08, 0.0, -1.0], "band_gap_eV": [1.456, 1.364, 1.272], "charge_0": {"change_in_formation_energy_meV": [-170, 0, 163], "mean_distance_from_N_to_its_4_nearest_In_Å": [2.232, 2.244, 2.256]}}, "biaxial_strain_on_(0 0 1)": {"strain_%": [-2.0, -1.0, 0.0, 1.0, 2.0], "stress_GPa": [-2.05, -0.99, 0.0, 0.94, 1.82], "volume_change_per_unit_strain": 0.93, "band_gap_eV": [1.398, 1.384, 1.364, 1.24, 1.119], "charge_0": {"change_in_formation_energy_meV": [-214, -105, 0, 101, 198], "mean_distance_from_N_to_its_4_nearest_In_Å": [2.23, 2.237, 2.244, 2.252, 2.259]}}, "uniaxial_stress_along_[1 1 0]": {"strain_%": [-1.0, 0.0, 1.0], "stress_GPa": [-0.97, 0.0, 0.94], "volume_change_per_unit_strain": 0.46, "band_gap_eV": [1.339, 1.364, 1.302], "charge_0": {"change_in_formation_energy_meV": [-52, 0, 50], "mean_distance_from_N_to_its_4_nearest_In_Å": [2.241, 2.244, 2.248]}}}, "run_times": ["HSE06 relaxation and search for lower states of the perfect supercell, in the DFT code (256 atoms): 87 s on one H200.", "HSE06 relaxation and search for lower states, in the DFT code (256 atoms): 98 s on one H200.", "HSE06 relaxations and searches for lower states under strain of the perfect supercell, in the DFT code, 2 runs (256 atoms): 171 to 314 s each on one H200.", "HSE06 relaxations and searches for lower states under strain of the perfect supercell, in the DFT code (256 atoms): 186 s on one H100.", "HSE06 relaxations and searches for lower states under strain, in the DFT code (256 atoms): 720 s on one H200.", "DD-r²SCAN relaxation and search for lower states of the perfect supercell, in the DFT code (256 atoms): 119 s on one H200.", "DD-r²SCAN relaxation and search for lower states, in the DFT code (256 atoms): 121 s on one H200.", "r²SCAN relaxation and search for lower states of the perfect supercell, in the DFT code (256 atoms): 238 s on 32 vCPUs (AMD EPYC).", "r²SCAN relaxation and search for lower states, in the DFT code (256 atoms): 389 s on 32 vCPUs (Intel Xeon)."]}